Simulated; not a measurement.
{"material": "I4/mmm Gd₂BiO₂(103) on P-1 Mg₂V₂O₇(001)", "family": "metals on semiconductors and insulators", "design": {"substrate": "Mg2V2O7", "film": "Gd2BiO2", "fit": 1}, "method": "One abrupt interface between two stoichiometric slabs in vacuum, at 0 K, with the film strained to the substrate. Each crystal was relaxed beforehand in r²SCAN+rVV10 in VASP. The learned potential PET-MAD ranked its faces and endings, and with D3 chose the arrangement, and but for a ferromagnet set the film's thinning and inner displacements and each slab's far face, which DFT holds as they are. r²SCAN+rVV10 in our DFT code (PAW, 480 eV, dipole correction) relaxed up to 6 Å on each side of the interface, and the same atoms of each slab alone, for up to three pairs of endings. The values are those of the pair with the highest work of separation less what its two cuts cost in the potential. Band edges are those of the unstrained bulk crystals in HSE06, plus any spin–orbit shift from r²SCAN in VASP, lined up by the atoms' potentials in each slab's middle, and followed to the interface along any field there.", "check_against_measurements": {"summary": "The barriers were compared with published measurements on 249 pairs, whatever face was measured and with a pair's two barriers related by its measured gap, and were 0.45 eV off for electrons and 0.53 for holes (root mean square), with the largest misses on wide gaps. Their differences between two substrates under one metal beat predicting none, though for electrons only narrowly without the gaps of over 5 eV, but those between two metals on one substrate didn't: they were 0.44 eV off against 0.38, though 70% of those measured at 0.2 eV or more had the right sign. The works were compared with those of 62 pairs, mostly from liquid drops on ceramics or glass and then raised by 28% (the median by which the solid metals' calculated surface energies exceed their liquids' measured surface tensions), and were 0.76 J/m² too high on average, most of all on nitrides, SiC and diamond, and their differences were worse than predicting none (1.04 against 0.54 J/m²). The dipole is unchecked. Where two metals' barriers were calculated to differ by 0.65 eV or more, the measured difference was typically a third of that, so a ranking of metals is the calculation's, and may not hold in real contacts. The 25 electron barriers that were calculated at 0.6 eV or less, with 1.5 eV or more for holes, were 0.5 eV too low on average. About a fifth of the library was added after this comparison: most of its magnets, ordered alloys and semimetals, every crystal of over 24 atoms, and those with Pr, Nd or a noble gas. Eleven electron barriers with those metals, seven of them Cr's, were then 0.77 eV off, or 0.43 without Cr on BN, which was 2.2 eV too low. Three more were stopped unfinished.", "properties": {"electron barrier": {"bar": "missed, with an error in a change of substrate of 0.63 eV, against a bar of 0.40 and 1.31 for predicting no change", "least_change_taken_as_resolved": "0.65 eV"}, "hole barrier": {"bar": "missed, with an error in a change of substrate of 0.80 eV, against a bar of 0.40 and 1.71 for predicting no change", "least_change_taken_as_resolved": "0.8 eV"}}, "failed": {"a barrier's change between two metals on one substrate": "an error of 0.44 eV, against a bar of 0.40 and 0.38 for predicting no change", "work of separation": "an error in a change of 1.04 J/m², against a bar of 0.45 and 0.54 for predicting no change"}}, "known_limit": "Against measurements of liquid metals on crystals with a gap, this method's works of separation did worse than predicting no change. They are those of ideal, clean faces, and can be many times the measured ones, above all on diamond, SiC and nitrides. Where our DFT code holds a lanthanide's 4f shell in the core, it uses pslibrary's PAW files with an added f projector. That projector was set by agreement with VASP, so a repeat in VASP isn't wholly independent.", "warnings": ["The 4f electrons of Gd are held in the core, as for a trivalent atom.", "Nothing tests whether the two crystals would react, or whether this interface could be grown. Other faces, endings or oxygen contents can give very different values."], "caution": "Some of these results are doubtful; see the notes after them.", "substrate": {"formula": "Mg2V2O7", "space_group": "P-1", "lattice_lengths_A": [4.923, 5.367, 10.513], "face": "(001)", "cells_in_the_ending": 1, "outer_planes_before_relaxing": "O₂, Mg at 0.4 Å, V at 0.9 Å, O₂ at 1.8 Å", "hse06_gap_eV": 4.22, "spin_orbit_coupling_included": false, "bare_ionisation_energy_eV": 8.21, "bare_electron_affinity_eV": 3.99}, "film": {"formula": "Gd2BiO2", "space_group": "I4/mmm", "lattice_lengths_A": [3.882, 3.882, 13.511], "face": "(103)", "cells_in_the_ending": 1, "outer_planes_before_relaxing": "O, Gd₂Bi at 0.7 Å, O at 1.5 Å, O at 2.9 Å", "bare_work_function_eV": 3.62}, "fit": "3 cells of Gd₂BiO₂(103) on 4 of Mg₂V₂O₇(001), with [33-1] along [210], in 104.5 Å² and 236 atoms; the film is strained by +2.4% and −1.7% in the plane and −0.6% along its normal", "values": {"electron_barrier_eV": 0.39, "hole_barrier_eV": 3.83, "work_of_separation_J_per_m2": 1.1, "shortest_distance_across_A": 2.06, "interface_dipole_eV": -0.76}, "standard_errors": {"electron_barrier_eV": 0.2, "hole_barrier_eV": 0.2}, "definitions": {"electron_barrier_eV": "The substrate's conduction edge less the Fermi level.", "hole_barrier_eV": "The Fermi level less the substrate's valence edge.", "work_of_separation_J_per_m2": "The energy to part the interface into two relaxed slabs, with the film still strained.", "shortest_distance_across_A": "The shortest distance between an atom of the substrate and one of the film.", "interface_dipole_eV": "How far joining raises the film's levels against the substrate's, from where a common vacuum level puts them.", "standard_errors": "Rough allowances for tied endings, a field in a slab or charge in r²SCAN's bands. They aren't statistical, and leave out the method's own error."}, "search": ["the learned potential PET-MAD, with D3's dispersion, relaxed 32 placings, and has a work of separation of 1.28 J/m² for this one", "Mg₂V₂O₇ ends, before relaxing and in one cell of its face, in O₂, Mg at 0.4 Å, V at 0.9 Å, O₂ at 1.8 Å", "Gd₂BiO₂ ends, before relaxing and in one cell of its face, in O, Gd₂Bi at 0.7 Å, O at 1.5 Å, O at 2.9 Å", "the potential has no spin, and was given Y in place of Gd"], "other_endings": [], "bonding": "shortest distance across 2.06 Å (O–Mg, the film's atom first); contacts within 1.17 times their covalent radii and 0.7 Å of both atoms' shortest: O–Mg 1.0 per nm² at 2.06 Å, Gd–O 8.6 per nm² at 2.27–2.79 Å, Bi–Mg 1.0 per nm² at 3.07 Å, Gd–V 1.0 per nm² at 3.12 Å", "structure": {"cell_A": [[9.062, 5.309, 0.0], [-1.569, 10.618, 0.0], [0.0, 0.0, 44.8]], "symbols": "O O Mg V O O O V Mg O O O O Mg V O O O V Mg O O O O Mg V O O O V Mg O O O O Mg V O O O V Mg O O O O Mg V O O O V Mg O O O O Mg V O O O V Mg O O O O Mg V O O O V Mg O O O O Mg V O O O V Mg O O O O Mg V O O O V Mg O O O O Mg V O O O V Mg O O O O Mg V O O O V Mg O O O O Mg V O O O V Mg O O O O Mg V O O O V Mg O O O O Mg V O O O V Mg O O O O Mg V O O O V Mg O O O O Mg V O O O V Mg O O O Gd Bi Gd O O Gd Bi Gd O O Gd Bi Gd O O Gd Bi Gd O O Gd Bi Gd O O Gd Bi Gd O O Gd Bi Gd O O Gd Bi Gd O O Gd Bi Gd O O Gd Bi Gd O O Gd Bi Gd O O Gd Bi Gd O", "substrate_atoms": 176, "positions_from_the_learned_potential_A": [[2.64, 3.11, 6.88], [0.97, 0.85, 7.15], [4.03, 4.48, 7.46], [1.55, 2.27, 7.84], [0.28, 3.26, 8.42], [2.88, 5.15, 8.83], [2.24, 2.03, 9.51], [1.63, 11.29, 10.16], [0.74, 3.04, 10.65], [3.02, 11.9, 10.93], [1.48, 4.9, 11.09], [4.18, 3.85, 11.92], [1.91, 2.14, 12.17], [-0.73, 11.0, 12.38], [3.27, 2.86, 12.95], [2.75, 12.18, 13.64], [2.77, 3.76, 14.22], [0.38, 5.25, 14.39], [0.09, 1.02, 15.19], [1.56, 4.24, 15.7], [0.87, 2.35, 15.87], [2.01, 11.19, 16.12], [0.24, 5.25, 16.96], [2.94, 3.48, 17.22], [2.25, 1.58, 17.38], [3.73, 4.8, 17.89], [1.86, 11.19, 18.7], [1.05, 2.06, 18.87], [-0.5, 4.26, 19.45], [0.55, 2.97, 20.14], [2.19, 10.75, 20.7], [1.89, 3.67, 20.99], [2.99, 12.55, 21.16], [0.8, 11.48, 22.06], [4.21, 4.54, 22.19], [3.14, 2.78, 22.28], [0.09, 5.81, 22.97], [0.89, 5.03, 24.36], [-0.08, 11.13, 24.47], [2.97, 3.02, 24.26], [1.98, 3.98, 25.25], [1.7, 11.85, 25.4], [2.87, 4.91, 26.4], [0.94, 2.76, 25.93], [1.85, 8.42, 6.88], [0.19, 6.16, 7.15], [3.25, 9.79, 7.46], [0.77, 7.58, 7.84], [-0.5, 8.57, 8.42], [2.09, 10.46, 8.83], [1.45, 7.34, 9.51], [2.42, 5.98, 10.16], [-0.05, 8.35, 10.65], [3.81, 6.59, 10.93], [0.69, 10.21, 11.09], [3.4, 9.16, 11.92], [1.13, 7.45, 12.17], [0.06, 5.69, 12.38], [2.48, 8.16, 12.95], [3.53, 6.87, 13.64], [1.98, 9.07, 14.22], [-0.4, 10.56, 14.39], [-0.7, 6.33, 15.19], [0.78, 9.55, 15.7], [0.09, 7.65, 15.87], [2.79, 5.88, 16.12], [-0.55, 10.56, 16.96], [2.16, 8.79, 17.22], [1.47, 6.89, 17.38], [2.94, 10.11, 17.89], [2.65, 5.88, 18.7], [0.26, 7.37, 18.87], [-1.29, 9.57, 19.45], [-0.23, 8.27, 20.14], [2.97, 5.44, 20.7], [1.02, 9.04, 21.08], [3.76, 7.26, 21.18], [1.4, 6.36, 22.04], [3.3, 9.88, 22.18], [2.34, 8.11, 22.32], [0.09, 10.27, 23.0], [1.09, 8.9, 23.79], [-0.99, 6.98, 23.66], [2.96, 7.63, 25.12], [1.58, 8.46, 25.49], [4.28, 6.52, 26.05], [1.94, 9.94, 26.28], [0.47, 7.39, 26.36], [6.77, 8.42, 6.88], [5.11, 6.16, 7.15], [8.17, 9.79, 7.46], [5.69, 7.58, 7.84], [4.42, 8.57, 8.42], [7.02, 10.46, 8.83], [6.38, 7.34, 9.51], [7.34, 5.98, 10.16], [4.88, 8.35, 10.65], [8.73, 6.59, 10.93], [5.61, 10.21, 11.09], [8.32, 9.16, 11.92], [6.05, 7.45, 12.17], [4.98, 5.69, 12.38], [7.4, 8.16, 12.95], [8.46, 6.87, 13.64], [6.91, 9.07, 14.22], [4.52, 10.56, 14.39], [4.23, 6.33, 15.19], [5.7, 9.55, 15.7], [5.01, 7.65, 15.87], [7.72, 5.88, 16.12], [4.38, 10.56, 16.96], [7.08, 8.79, 17.22], [6.39, 6.89, 17.38], [7.87, 10.11, 17.89], [7.57, 5.88, 18.7], [5.19, 7.37, 18.87], [3.64, 9.57, 19.45], [4.69, 8.27, 20.14], [7.9, 5.44, 20.7], [6.03, 8.99, 20.95], [8.7, 7.24, 21.16], [6.52, 6.15, 22.12], [8.23, 9.93, 22.19], [7.25, 8.06, 22.21], [4.34, 10.75, 23.2], [5.21, 9.4, 24.01], [5.1, 5.84, 24.4], [7.63, 8.02, 24.16], [6.48, 8.93, 25.08], [-0.16, 1.46, 24.93], [7.13, 10.28, 25.86], [5.85, 7.96, 26.32], [5.99, 13.73, 6.88], [4.33, 11.47, 7.15], [7.38, 15.1, 7.46], [4.9, 12.89, 7.84], [5.2, 3.26, 8.42], [7.8, 5.15, 8.83], [5.59, 12.65, 9.51], [6.56, 11.29, 10.16], [4.09, 13.66, 10.65], [7.95, 11.9, 10.93], [6.4, 4.9, 11.09], [7.54, 14.47, 11.92], [5.27, 12.76, 12.17], [4.2, 11.0, 12.38], [6.62, 13.47, 12.95], [7.67, 12.18, 13.64], [6.12, 14.38, 14.22], [5.31, 5.25, 14.39], [3.44, 11.64, 15.19], [6.49, 4.24, 15.7], [4.23, 12.96, 15.87], [6.93, 11.19, 16.12], [5.16, 5.25, 16.96], [6.3, 14.09, 17.22], [5.61, 12.2, 17.38], [7.08, 15.42, 17.89], [6.79, 11.19, 18.7], [4.4, 12.68, 18.87], [4.42, 4.26, 19.45], [3.9, 13.58, 20.14], [7.11, 10.75, 20.7], [5.25, 14.28, 21.0], [7.82, 12.58, 21.09], [5.53, 11.61, 22.36], [7.61, 15.16, 22.44], [6.48, 13.37, 22.45], [5.59, 5.05, 23.03], [5.06, 14.31, 23.81], [3.42, 11.63, 24.29], [6.4, 13.28, 26.19], [5.41, 14.56, 25.59], [7.82, 12.11, 25.56], [7.86, 5.35, 25.67], [5.7, 4.04, 26.69], [-0.5, 3.49, 37.92], [7.66, 6.97, 37.1], [1.02, 6.85, 37.11], [7.15, 10.38, 37.25], [6.23, 8.55, 36.5], [7.52, 6.67, 34.97], [-0.49, 8.31, 34.3], [-0.0, 4.68, 34.23], [6.1, 8.26, 34.25], [1.64, 8.15, 33.59], [-0.68, 7.87, 32.11], [7.48, 11.37, 31.23], [8.12, 7.84, 31.4], [1.47, 7.75, 31.42], [0.56, 5.91, 30.59], [7.39, 11.31, 28.96], [6.45, 9.38, 28.17], [7.42, 5.93, 28.95], [0.51, 5.72, 28.4], [-0.46, 3.88, 27.91], [5.02, 10.56, 37.92], [4.11, 8.74, 37.1], [6.54, 13.93, 37.11], [3.61, 12.15, 37.25], [2.69, 10.32, 36.5], [3.98, 8.44, 34.97], [6.59, 4.77, 34.3], [5.51, 11.76, 34.23], [2.55, 10.03, 34.25], [7.16, 15.23, 33.59], [6.37, 4.34, 32.16], [3.86, 13.12, 31.35], [4.55, 9.57, 31.36], [6.91, 14.76, 31.48], [5.99, 12.94, 30.67], [3.7, 12.8, 29.15], [2.87, 10.91, 28.26], [3.57, 7.6, 28.91], [5.79, 12.74, 28.42], [4.93, 10.88, 27.71], [1.48, 12.33, 37.92], [0.57, 10.5, 37.1], [4.56, 5.08, 37.11], [1.63, 3.3, 37.25], [0.72, 1.47, 36.5], [0.43, 10.21, 34.97], [3.05, 6.54, 34.3], [3.54, 2.91, 34.23], [0.58, 1.18, 34.25], [5.18, 6.38, 33.59], [2.86, 6.13, 32.14], [2.01, 4.3, 31.26], [0.84, 11.39, 31.33], [5.0, 5.98, 31.43], [4.13, 4.15, 30.61], [1.95, 4.04, 29.04], [1.01, 2.33, 28.13], [-0.39, 9.76, 28.82], [4.05, 3.84, 28.33], [3.22, 1.96, 27.31]], "relaxed_positions_A": [[2.64, 3.11, 6.88], [0.97, 0.85, 7.15], [4.03, 4.48, 7.46], [1.55, 2.27, 7.84], [0.28, 3.26, 8.42], [2.88, 5.15, 8.83], [2.24, 2.03, 9.51], [1.63, 11.29, 10.16], [0.74, 3.04, 10.65], [3.02, 11.9, 10.93], [1.48, 4.9, 11.09], [4.18, 3.85, 11.92], [1.91, 2.14, 12.17], [-0.73, 11.0, 12.38], [3.27, 2.86, 12.95], [2.75, 12.18, 13.64], [2.77, 3.76, 14.22], [0.38, 5.25, 14.39], [0.09, 1.02, 15.19], [1.56, 4.24, 15.7], [0.87, 2.35, 15.87], [2.01, 11.19, 16.12], [0.24, 5.25, 16.96], [2.94, 3.48, 17.22], [2.25, 1.58, 17.38], [3.73, 4.8, 17.89], [1.86, 11.19, 18.7], [1.05, 2.06, 18.87], [-0.5, 4.26, 19.45], [0.55, 2.97, 20.14], [2.19, 10.75, 20.7], [1.9, 3.66, 20.97], [3.0, 12.55, 21.14], [0.8, 11.51, 22.01], [4.23, 4.52, 22.17], [3.14, 2.77, 22.28], [0.1, 5.79, 22.94], [0.89, 5.02, 24.33], [-0.07, 11.13, 24.43], [2.99, 3.0, 24.25], [1.98, 3.97, 25.24], [1.71, 11.84, 25.34], [2.89, 4.91, 26.38], [0.94, 2.75, 25.91], [1.85, 8.42, 6.88], [0.19, 6.16, 7.15], [3.25, 9.79, 7.46], [0.77, 7.58, 7.84], [-0.5, 8.57, 8.42], [2.09, 10.46, 8.83], [1.45, 7.34, 9.51], [2.42, 5.98, 10.16], [-0.05, 8.35, 10.65], [3.81, 6.59, 10.93], [0.69, 10.21, 11.09], [3.4, 9.16, 11.92], [1.13, 7.45, 12.17], [0.06, 5.69, 12.38], [2.48, 8.16, 12.95], [3.53, 6.87, 13.64], [1.98, 9.07, 14.22], [-0.4, 10.56, 14.39], [-0.7, 6.33, 15.19], [0.78, 9.55, 15.7], [0.09, 7.65, 15.87], [2.79, 5.88, 16.12], [-0.55, 10.56, 16.96], [2.16, 8.79, 17.22], [1.47, 6.89, 17.38], [2.94, 10.11, 17.89], [2.65, 5.88, 18.7], [0.26, 7.37, 18.87], [-1.29, 9.57, 19.45], [-0.23, 8.27, 20.14], [2.97, 5.44, 20.7], [1.02, 9.04, 21.08], [3.76, 7.26, 21.17], [1.42, 6.35, 22.0], [3.31, 9.86, 22.14], [2.34, 8.09, 22.37], [0.07, 10.28, 22.93], [1.02, 8.9, 23.77], [-1.01, 6.95, 23.62], [2.96, 7.63, 24.92], [1.59, 8.46, 25.42], [4.23, 6.59, 25.99], [2.0, 9.92, 26.2], [0.53, 7.38, 26.33], [6.77, 8.42, 6.88], [5.11, 6.16, 7.15], [8.17, 9.79, 7.46], [5.69, 7.58, 7.84], [4.42, 8.57, 8.42], [7.02, 10.46, 8.83], [6.38, 7.34, 9.51], [7.34, 5.98, 10.16], [4.88, 8.35, 10.65], [8.73, 6.59, 10.93], [5.61, 10.21, 11.09], [8.32, 9.16, 11.92], [6.05, 7.45, 12.17], [4.98, 5.69, 12.38], [7.4, 8.16, 12.95], [8.46, 6.87, 13.64], [6.91, 9.07, 14.22], [4.52, 10.56, 14.39], [4.23, 6.33, 15.19], [5.7, 9.55, 15.7], [5.01, 7.65, 15.87], [7.72, 5.88, 16.12], [4.38, 10.56, 16.96], [7.08, 8.79, 17.22], [6.39, 6.89, 17.38], [7.87, 10.11, 17.89], [7.57, 5.88, 18.7], [5.19, 7.37, 18.87], [3.64, 9.57, 19.45], [4.69, 8.27, 20.14], [7.9, 5.44, 20.7], [6.04, 8.99, 20.93], [8.69, 7.24, 21.14], [6.51, 6.16, 22.13], [8.24, 9.9, 22.16], [7.24, 8.07, 22.22], [4.37, 10.73, 23.15], [5.27, 9.37, 23.91], [5.14, 5.76, 24.43], [7.65, 7.98, 24.15], [6.5, 8.92, 25.05], [-0.14, 1.43, 24.93], [7.14, 10.26, 25.84], [5.82, 7.97, 26.27], [5.99, 13.73, 6.88], [4.33, 11.47, 7.15], [7.38, 15.1, 7.46], [4.9, 12.89, 7.84], [5.2, 3.26, 8.42], [7.8, 5.15, 8.83], [5.59, 12.65, 9.51], [6.56, 11.29, 10.16], [4.09, 13.66, 10.65], [7.95, 11.9, 10.93], [6.4, 4.9, 11.09], [7.54, 14.47, 11.92], [5.27, 12.76, 12.17], [4.2, 11.0, 12.38], [6.62, 13.47, 12.95], [7.67, 12.18, 13.64], [6.12, 14.38, 14.22], [5.31, 5.25, 14.39], [3.44, 11.64, 15.19], [6.49, 4.24, 15.7], [4.23, 12.96, 15.87], [6.93, 11.19, 16.12], [5.16, 5.25, 16.96], [6.3, 14.09, 17.22], [5.61, 12.2, 17.38], [7.08, 15.42, 17.89], [6.79, 11.19, 18.7], [4.4, 12.68, 18.87], [4.42, 4.26, 19.45], [3.9, 13.58, 20.14], [7.11, 10.75, 20.7], [5.25, 14.28, 20.99], [7.82, 12.56, 21.07], [5.54, 11.6, 22.27], [7.57, 15.17, 22.36], [6.52, 13.35, 22.45], [5.62, 5.02, 23.03], [5.12, 14.3, 23.78], [3.47, 11.61, 24.25], [6.52, 13.29, 26.13], [5.47, 14.54, 25.56], [7.89, 12.06, 25.51], [7.86, 5.35, 25.73], [5.82, 3.87, 26.74], [-0.52, 3.47, 38.0], [7.63, 6.95, 37.18], [1.0, 6.84, 37.2], [7.13, 10.37, 37.33], [6.21, 8.54, 36.58], [7.5, 6.66, 35.05], [-0.51, 8.3, 34.38], [-0.02, 4.67, 34.32], [6.07, 8.25, 34.33], [1.62, 8.14, 33.67], [-0.68, 7.9, 32.15], [7.48, 11.42, 31.18], [8.09, 7.86, 31.42], [1.49, 7.82, 31.45], [0.59, 5.98, 30.56], [7.4, 11.34, 28.9], [6.47, 9.38, 28.13], [7.36, 5.98, 28.92], [0.57, 5.77, 28.34], [-0.43, 3.91, 27.86], [5.0, 10.55, 38.0], [4.09, 8.72, 37.18], [6.52, 13.91, 37.2], [3.59, 12.14, 37.33], [2.67, 10.31, 36.58], [3.96, 8.43, 35.05], [6.57, 4.76, 34.38], [5.49, 11.75, 34.32], [2.53, 10.02, 34.33], [7.13, 15.22, 33.67], [6.37, 4.36, 32.2], [3.87, 13.12, 31.36], [4.6, 9.69, 31.54], [6.92, 14.82, 31.5], [6.0, 13.0, 30.63], [3.67, 12.78, 29.16], [2.85, 10.88, 28.25], [3.64, 7.56, 28.84], [5.76, 12.79, 28.35], [4.92, 10.89, 27.65], [1.46, 12.32, 38.0], [0.55, 10.49, 37.18], [4.54, 5.07, 37.2], [1.61, 3.29, 37.33], [0.69, 1.46, 36.58], [0.41, 10.2, 35.05], [3.03, 6.53, 34.38], [3.52, 2.9, 34.32], [0.56, 1.17, 34.33], [5.16, 6.37, 33.67], [2.85, 6.17, 32.17], [1.99, 4.32, 31.27], [0.81, 11.4, 31.34], [5.01, 6.03, 31.46], [4.13, 4.18, 30.62], [1.95, 4.06, 29.05], [1.01, 2.32, 28.14], [-0.39, 9.75, 28.8], [4.06, 3.86, 28.31], [3.22, 1.95, 27.27]], "largest_force_eV_per_A": 0.037}, "notes_on_the_results": {"warnings": ["The Fermi level has reached r²SCAN's own conduction band, whose carriers hold it back, so the barriers are less sure. The edges are read just behind the relaxed atoms.", "The interface has rearranged, moving an atom of O in Mg₂V₂O₇ by 1.8 Å. The work includes that, and another search could end elsewhere."]}, "run_times": ["structure search with the learned potential PET-MAD and D3 (236 atoms): 615 s on 16 vCPUs (AMD EPYC).", "r²SCAN+rVV10 potentials and edges of a bulk crystal in our DFT code (22 atoms): 8 s on 16 vCPUs (AMD EPYC).", "HSE06 band edges of a bulk crystal in our DFT code (22 atoms): 21 s on 16 vCPUs (Intel Xeon).", "r²SCAN+rVV10 relaxation of a slab in our DFT code, 3 runs (60 to 236 atoms): 391 to 8,524 s each on 16 vCPUs (AMD EPYC, Intel Xeon).", "r²SCAN+rVV10 single point of a slab in our DFT code (236 atoms): 2,172 s on 60 vCPUs (AMD EPYC).", "r²SCAN+rVV10 relaxation of a slab in our DFT code (176 atoms): 98 s on 16 vCPUs (AMD EPYC).", "r²SCAN+rVV10 single point of a slab in our DFT code (176 atoms): 177 s on 16 vCPUs (Intel Xeon).", "r²SCAN+rVV10 single point of a slab in our DFT code (60 atoms): 244 s on 16 vCPUs (AMD EPYC)."]}